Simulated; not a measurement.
{"formula": "Gd3VO7", "space_group": "C222_1", "property": "a calculation that gave no result", "of": {"calculation": "the dielectric response"}, "method": {"name": "the dielectric response, for the crystal as relaxed in r²SCAN", "program": "dft"}, "notes": ["Perturbation theory here doesn't take r²SCAN with spin. So this calculation moves atoms for the vibrations and the Born charges, and takes the electronic permittivity from HSE06, or failing that from PBEsol. It also repeats the whole in PBEsol, for comparison.", "The remaining notes are on the crystal's structure and ground state.", "The gap in r²SCAN is typically 20 to 30% too narrow, by our tests.", "r²SCAN can choose the wrong magnetic order, or give one to a crystal that really has none."], "caution": "The crystal's structure or ground state is in some doubt; see the notes after the results.", "structure": {"cell": {"a": 7.574, "b": 10.435, "c": 7.337}, "sites": [["Gd", "4a", 0.0502, 0, 0], ["Gd", "8c", 0.2306, 0.2726, 0.7631], ["V", "4a", 0.5086, 0, 0], ["O", "4b", 0, 0.1296, 0.25], ["O", "4b", 0, 0.556, 0.25], ["O", "4b", 0, 0.8604, 0.25], ["O", "8c", 0.1612, 0.3776, 0.0475], ["O", "8c", 0.1961, 0.3777, 0.4795]], "relaxed_in": "r²SCAN", "starting_structure": "a guess, made by putting other elements into another crystal's structure, and relaxing or resizing it with learned potentials"}, "ground_state": {"method": "r²SCAN", "program": "dft", "energy_above_hull_meV_per_atom": 75, "magnetic_order": "antiferromagnetic", "kind_of_order_is_decided_in_this_method": false}, "notes_on_the_results": {"notes": ["The electrons settled in another magnetic state.", "The remaining notes are on the crystal's structure and ground state.", "Learned potentials relaxed some other structures of this formula and put them higher, and DFT didn't calculate them, so one may still be lower.", "The magnetic order is undecided, since the lowest states are too close to rank with confidence.", "The gap depends on the order: in r²SCAN and on the same k-points, another state, with a net moment of 7.0 μB per formula unit, has a gap that is 0.13 eV narrower."]}, "run_times": {"this_calculation": ["r²SCAN single point with Berry-phase polarisation, 8 runs (22 atoms, 100 k-points, spin-polarised): 3.3 to 6.8 min each on 16 vCPUs, summing to 35 min."]}}